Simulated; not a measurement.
{"formula": "Li3AtBr2", "space_group": "Cc", "property": "orbital make-up of the electronic states", "method": {"name": "r²SCAN+rVV10, with Löwdin's projections of the states", "program": "our DFT code", "known_error": "In our tests on 61 crystals, our DFT code and VASP agreed within 0.05 eV on a centre and 1 point on a share nine times in ten, but another choice of orbitals often changes a share by 10 to 60% of itself, and typically moves a centre by 0.1 eV, or by 0.3 for an early metal's d and 0.7 for a metal's p."}, "notes": ["Our DFT code projects the states on free atoms' orbitals, made orthogonal by Löwdin's method, and our own script averages over energy, so counts and shares are approximate.", "A shell's centre is the mean energy of the middle 80% of its filled states, over all its element's atoms, and its marks are the means around their 10% and 90% points. Its count includes its share of the bonds, so a formally empty shell has one too.", "Energies are from the valence-band top, and states are counted down to −17 eV. A shell may have gaps between its marks, so its centre is a mean and needn't be a level. Weight in a distant band can pull a mark far out, and the centre too.", "The shares of the highest filled and the lowest empty state are means over any states that are degenerate with them. Those within 0.3 eV can differ, since a flatter band nearby can outweigh that state.", "These states are calculated without spin–orbit coupling, which would split At 6p and Br 4p.", "The remaining notes are on the crystal's structure and ground state.", "Nearly all the compounds of At from which the hull is built are copies of like elements' compounds, so a missing competing phase is likelier than usual.", "Spin–orbit coupling, left out unless a result names it, is strong in At. In our r²SCAN tests it raised four astatides' formation energies by 0.2 eV per At atom, lowered KAtF₄'s by as much, and narrowed the astatides' gaps by up to 0.9 eV.", "The gap in r²SCAN+rVV10 is typically 20 to 30% too narrow, by our tests.", "With spin–orbit coupling a gap in r²SCAN+rVV10 is usually too narrow, so it needn't be nearer the real one than the gap without."], "caution": "Some of these results are doubtful; see the notes after them.", "values": {"filled_shells": {"At 6p": {"electrons_per_atom": 5.7, "centre_eV": -0.71, "lower_mark_eV": -2.0, "upper_mark_eV": -0.2}, "Br 4p": {"electrons_per_atom": 5.7, "centre_eV": -2.17, "lower_mark_eV": -2.8, "upper_mark_eV": -1.4}}, "shares_within_0.3_eV_of_the_valence_band_top_percent": {"At 6p": 90, "Br 4p": 7, "the rest": 2}, "shares_within_0.3_eV_of_the_conduction_band_bottom_percent": {"Br 4p": 1, "At 6p": 1, "the rest": 97}, "shares_of_the_highest_filled_state_percent": {"At 6p": 89, "Br 4p": 9, "the rest": 2}, "shares_of_the_lowest_empty_state_percent": {"the rest": 100}}, "structure": {"cell": {"a": 7.428, "b": 12.855, "c": 7.401, "beta": 109.32}, "sites": [["Li", "4a", 0, 0.0823, 0], ["Li", "4a", 0.0443, 0.2312, 0.5028], ["Li", "4a", 0.0504, 0.4, 0.0355], ["At", "4a", 0.4049, 0.0883, 0.1338], ["Br", "4a", 0.4048, 0.2558, 0.6389], ["Br", "4a", 0.4064, 0.4186, 0.138]], "relaxed_in": "r²SCAN+rVV10", "starting_structure": "a guess, made by putting other elements into another crystal's structure, with its cell estimated from like compounds, by learned potentials and a fit to DFT's volumes"}, "ground_state": {"method": "r²SCAN+rVV10", "program": "our DFT code", "energy_above_hull_meV_per_atom": 24, "magnetic_order": "none"}, "notes_on_the_results": {"notes": ["The rest of the states lies in shells that aren't named, such as most elements' outer s, or in no orbital, as between the atoms. At the conduction-band bottom it is so large that the named shells are a poor description. Most metals' empty p shells aren't projected on, so their neighbours' counts and shares take in part of that weight."]}, "run_times": {"this_property": ["Our DFT code, r²SCAN+rVV10 single point with density of states (12 atoms, 4×4×4 k-mesh, 648-point k-mesh for the density of states): 23 s on 16 vCPUs (AMD EPYC)."]}}